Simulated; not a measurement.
{"formula": "FrAsTeO6", "space_group": "P312", "property": "band gap", "method": {"name": "HSE06, without phonons or spin–orbit coupling, but for the values that name the coupling", "program": "dft", "known_error": "In our tests on crystals other than halides to which it gave 4 to 6 eV, HSE06 missed 14 measured band gaps by 0.4 eV on average, nearly always too narrow, and 28 edges of absorption by as much, either way."}, "notes": ["HSE06's band edges were sought on its k-mesh, at points where the ground state's bands lie at or near their edges, and where its own levels pointed to a narrower gap. So a place that symmetry doesn't fix is usually taken from those bands, and is only rough.", "The change that spin–orbit coupling makes to the gap is from HSE06 made self-consistent with it.", "Coordinates of k are in the reciprocal axes of the conventional cell.", "The remaining notes are on the crystal's structure and ground state.", "Nearly all the compounds of Fr from which the hull is built are copies of like elements' compounds, so a missing competing phase is likelier than usual."], "structure": {"cell": {"a": 5.03, "c": 7.059}, "sites": [["Fr", "1a", 0, 0, 0], ["As", "1d", "1/3", "2/3", 0.5], ["Te", "1f", "2/3", "1/3", 0.5], ["O", "6l", 0.0131, 0.3903, 0.6512]], "relaxed_in": "r²SCAN", "starting_structure": "a guess, made by putting other elements into another crystal's structure, with its cell estimated from like compounds, by learned potentials and a fit to DFT's volumes"}, "values": {"band_gap_eV": 4.61, "gap_type": "indirect", "valence_top_at": "near k = (0.34, 0.31, 0.32)", "conduction_bottom_at": "Γ", "least_direct_gap_eV": 4.99, "least_direct_gap_at": "Γ", "band_gap_with_spin_orbit_eV": 4.5, "least_direct_gap_with_spin_orbit_eV": 4.84}, "ground_state": {"method": "r²SCAN", "program": "dft", "energy_above_hull_meV_per_atom": 0, "band_gap_eV": 3.57, "band_gap_with_spin_orbit_eV": 3.51, "magnetic_order": "none"}, "run_times": {"this_property": ["HSE06 single point with band energies, 2 runs (9 atoms): 6 s (24 k-points, bands at 1 k-point) and 15 s (48 k-points, bands at 3 k-points) on 16 vCPUs (AMD EPYC).", "HSE06+SOC single point with band energies (9 atoms, 24 k-points, bands at 1 k-point): 97 s on 32 vCPUs (Intel Xeon).", "Together these used 57 vCPU-minutes."]}}